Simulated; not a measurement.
{"property": "nucleation of a metal on a surface: a small cluster, flat against heaped", "metal": "Ru", "atoms": 4, "substrate": "monolayer 1T-HfS₂", "series": ["Ru clusters on monolayer 1T-HfS₂, by the number of atoms", "Clusters of 4 atoms on monolayer 1T-HfS₂, by the metal", "Clusters of 4 Ru atoms, by the substrate"], "slab": "It's one free-standing layer. Its cell has 48 atoms.", "method": "Plane-wave PAW DFT, with a dipole correction, a 2×2 k-mesh and 0.03 eV of Gaussian smearing, from which the energies are extrapolated to none. r²SCAN+rVV10 (cutoff 450 eV) chose the structures. PBEsol (420 eV) and rev-vdW-DF2 (420 eV) relaxed those again wherever they give a value, with no wider search. Each of these has its own lattice constant. HSE06+D3(BJ) (420 eV) gives single points on r²SCAN+rVV10's structures. In the DFT code each final energy had a search for lower electronic states with collinear spins, which doesn't try every magnetic order. There is no spin–orbit, zero-point or thermal term, and no vibrations were calculated. The free atom is in each method's lowest state, which needn't be the real atom's.", "search": "The learned potentials PET-MAD-S v1.6.0 and PET-OMat-S v1.0.0 (with D3) and a third one relaxed 450 random, grown and altered starts, and any that split or came within 4.3 Å of its periodic image was dropped. r²SCAN+rVV10 at 450 eV on a 1×1 k-mesh shifted off Γ began to relax 21 of their low structures, and went on with 4, of which 3 had the full settings. A potential also chose some of the relaxations' steps, but every structure here ends on DFT's own forces (at most 0.06 eV/Å, or 0.08 in the other relaxed methods).", "definitions": "A cluster is heaped if an atom sits on top of others, or stands over 1.2 Å above one and clearly further from the slab, so an upright one counts. Any other is called flat, and can be tilted, puckered or even three-dimensional. Either may be a saddle. One under which a bond of the slab has parted counts apart, as reacted. Reactions, alloying and defects weren't searched for. But for their difference, the energies are of the lower of flat and heaped, and a positive binding is a gain.", "known_errors": "This method missed our own marks against measurements. In r²SCAN+rVV10, dimers' binding on metals had a median error of 47% (0.09 eV; always guessing the measured median gives 34%), too strong in 6 of 14, with the right sign in 10 of 11 changes over 0.1 eV. Lone atoms' binding, nearly all on metals, had a median error of 26% (0.53 eV; always guessing the measured median gives 15%), too strong in 21 of 26, with the right sign in 48 of 62 changes over 0.1 eV. Whether the flat cluster of six is the lower gave the observed wetting in 50 of 59 pairs, and wrongly said 'wets' in 9 and 'does not wet' in 0, while guessing that metals alone are wetted gets 50. No nitride, silica or passivated face was among these. A search of twice the effort from another seed, on 25 random pairs of this sort, ended over 0.1 eV lower for 8 of 129 structures and as much higher for 1 (by at most 1.2 eV, or 11% of that one's binding against free atoms). It found 6 forms that the first hadn't, and missed 3. With a denser mesh (and a metal one layer thicker) or a wider sheet, the binding per atom of 12 clusters of four against free atoms moved by at most 0.09 eV (2%). Heaped less flat moved by at most 0.11 eV (10% of its mean size), but for one case whose new search missed the lowest heap, by 2.0 eV.", "doubts": ["Some of these results are doubtful; see the notes after them."], "note": "Its flat form's atoms differ in height by 1.1 Å, so that form isn't a level layer.", "energies_eV": {"heaped less flat, for the whole cluster (positive if flat is lower)": {"r²SCAN+rVV10": 2.27, "PBEsol": 2.79, "rev-vdW-DF2": 2.3, "HSE06+D3(BJ)": 1.97}, "binding per atom, against lone adatoms": {"r²SCAN+rVV10": 0.16, "PBEsol": 0.29, "rev-vdW-DF2": 0.34, "HSE06+D3(BJ)": -0.01}, "binding of the last atom, against a lone adatom": {"r²SCAN+rVV10": 0.21, "PBEsol": -0.01, "rev-vdW-DF2": 0.22}, "energy per atom over the bulk metal": {"r²SCAN+rVV10": 1.98, "PBEsol": 1.78, "rev-vdW-DF2": 1.91}, "binding per atom, against free atoms": {"r²SCAN+rVV10": 4.69, "PBEsol": 5.99, "rev-vdW-DF2": 5.25, "HSE06+D3(BJ)": 4.24}}, "agreement_on_the_sign": {"heaped less flat, for the whole cluster (positive if flat is lower)": "all 4 methods agree", "binding per atom, against lone adatoms": "too close to tell, as a value is within 0.04 eV of zero"}, "reacted_over_the_lowest_intact_in_r²SCAN+rVV10_eV": -0.42, "structures_in_r²SCAN+rVV10": {"surface_cell_ang": [[14.53, 0.0], [7.27, 12.59]], "flat": {"shape": "three-dimensional", "raised_atoms": 0, "distances_between_neighbours_ang": [2.4, 2.4, 2.4], "each_atom's_nearest_in_the_slab_ang": ["S 2.80, S 2.80, S 2.81, Hf 2.91", "S 2.30, S 2.31, S 2.32", "S 2.31, S 2.31, S 2.33", "S 2.30, S 2.31, S 2.32"], "heights_over_the_clean_slab's_highest_atom_but_H_ang": [1.76, 0.67, 0.67, 0.67], "largest_move_of_a_slab_atom_but_H_ang": 0.4, "bader_charge_e": 0.34, "atoms'_Hirshfeld_moments_muB": [1.5, 0.6, 0.6, 0.6], "moment_of_the_cell_muB": 4.0, "highest_filled_and_lowest_empty_level_on_the_mesh_from_the_vacuum_eV": [-5.2, -4.75], "binding_within_the_cluster_lifted_off_and_frozen_eV": 7.57, "binding_of_that_frozen_cluster_to_the_slab_eV": 11.18, "distance_to_its_periodic_image_ang": 10.8, "atoms_from_its_middle_ang": ["Ru 0.00 0.00 0.82", "Ru 1.85 -1.07 -0.27", "Ru -1.85 -1.07 -0.27", "Ru 0.00 2.14 -0.27"], "nearest_slab_atoms_ang": ["S 2.06 1.19 -0.66", "S 0.00 -2.38 -0.66", "S -2.06 1.19 -0.66", "S 0.00 4.37 -0.92", "S 3.79 -2.19 -0.92", "S -3.79 -2.19 -0.93", "Hf 0.00 0.00 -2.09", "Hf 1.80 3.15 -2.38", "Hf 3.62 -0.02 -2.38", "Hf 1.83 -3.13 -2.38", "Hf -1.80 3.15 -2.38", "Hf -3.63 -0.02 -2.38", "Hf -1.83 -3.13 -2.38"]}, "heaped": {"shape": "three-dimensional", "raised_atoms": 1, "distances_between_neighbours_ang": [2.37, 2.37, 2.55, 2.71, 2.71], "each_atom's_nearest_in_the_slab_ang": ["S 2.18, S 2.36", "S 2.29, S 2.29", "S 2.18, S 2.36", "S 2.83"], "heights_over_the_clean_slab's_highest_atom_but_H_ang": [1.34, 0.7, 1.34, 2.82], "largest_move_of_a_slab_atom_but_H_ang": 0.62, "bader_charge_e": 0.38, "atoms'_Hirshfeld_moments_muB": [0.5, 0.3, 0.5, 2.4], "moment_of_the_cell_muB": 4.0, "highest_filled_and_lowest_empty_level_on_the_mesh_from_the_vacuum_eV": [-4.88, -4.31], "binding_within_the_cluster_lifted_off_and_frozen_eV": 9.27, "binding_of_that_frozen_cluster_to_the_slab_eV": 7.21, "distance_to_its_periodic_image_ang": 11.0, "atoms_from_its_middle_ang": ["Ru 0.34 -1.84 -0.21", "Ru 1.15 0.66 -0.85", "Ru -1.42 1.22 -0.21", "Ru -0.07 -0.04 1.27"], "nearest_slab_atoms_ang": ["S -1.24 -0.71 -1.22", "S 1.18 2.87 -1.46", "S 3.08 -0.42 -1.46", "S -2.71 2.75 -1.46", "S 1.03 -3.73 -1.46", "Hf 1.04 -1.37 -2.78", "Hf -0.67 1.59 -2.78", "Hf 2.87 1.66 -2.97"]}, "reacted": {"shape": "planar", "distances_between_neighbours_ang": [2.58, 2.6, 2.61, 2.65], "each_atom's_nearest_in_the_slab_ang": ["S 2.28, S 2.59", "S 2.26, S 2.29, S 2.58", "S 2.22, S 2.32, S 2.40, Hf 2.56", "S 2.32, S 2.33, S 2.46"], "heights_over_the_clean_slab's_highest_atom_but_H_ang": [0.09, 0.2, 0.73, 0.14], "slab_bonds_parted": {"Hf–S": 4}, "largest_move_of_a_slab_atom_but_H_ang": 1.26, "bader_charge_e": -0.12, "atoms'_Hirshfeld_moments_muB": [0.2, 0.1, 1.4, 0.0], "moment_of_the_cell_muB": 2.0, "highest_filled_and_lowest_empty_level_on_the_mesh_from_the_vacuum_eV": [-5.58, -4.86], "distance_to_its_periodic_image_ang": 9.7, "atoms_from_its_middle_ang": ["Ru -0.90 0.01 -0.20", "Ru 1.71 0.14 -0.09", "Ru -1.18 -2.49 0.44", "Ru 0.37 2.34 -0.15"], "nearest_slab_atoms_ang": ["S 0.91 -1.81 0.75", "S -1.91 2.03 0.13", "S 2.67 2.20 0.18", "S -1.52 -4.62 -0.41", "S -3.14 -1.28 -0.24", "S 0.35 4.80 -0.22", "Hf -1.55 -2.34 -2.08", "S 3.92 -1.19 -0.11", "Hf 0.37 0.73 -2.40", "Hf 2.11 3.81 -1.83", "Hf 3.91 0.74 -1.79", "Hf -1.41 3.82 -1.82", "Hf 2.08 -2.33 -1.53", "Hf -3.19 0.74 -1.83"]}}, "states_in_HSE06+D3(BJ)": {"flat": {"moment_of_the_cell_muB": 4.0, "highest_filled_and_lowest_empty_level_on_the_mesh_from_the_vacuum_eV": [-5.28, -4.46]}, "heaped": {"moment_of_the_cell_muB": 4.0, "highest_filled_and_lowest_empty_level_on_the_mesh_from_the_vacuum_eV": [-5.11, -4.04]}, "clean slab": {"band_edges_from_the_vacuum_on_a_3x3_mesh_through_Gamma_eV": [-7.02, -4.89]}, "D3's_part_of_heaped_less_flat_which_can_jump_with_coordination_eV": -0.16}, "lone_adatom": {"binding_against_the_free_atom_eV": {"r²SCAN+rVV10": 4.53, "PBEsol": 5.7, "rev-vdW-DF2": 4.91, "HSE06+D3(BJ)": 4.25}, "in_r²SCAN+rVV10": {"each_atom's_nearest_in_the_slab_ang": ["S 2.32, S 2.32, S 2.32"], "heights_over_the_clean_slab's_highest_atom_but_H_ang": [0.68], "largest_move_of_a_slab_atom_but_H_ang": 0.17, "bader_charge_e": 0.23, "atoms'_Hirshfeld_moments_muB": [1.6], "moment_of_the_cell_muB": 2.0, "highest_filled_and_lowest_empty_level_on_the_mesh_from_the_vacuum_eV": [-6.06, -4.83]}}, "free_atom's_unpaired_electrons": {"r²SCAN+rVV10": 4.0, "PBEsol": 4.0, "rev-vdW-DF2": 4.0, "HSE06+D3(BJ)": 4.0}, "bulk_metal_cohesive_energy_eV": {"r²SCAN+rVV10": 6.67, "PBEsol": 7.77, "rev-vdW-DF2": 7.16}, "clean_slab_in_r²SCAN+rVV10": {"band_edges_from_the_vacuum_on_a_3x3_mesh_through_Gamma_eV": [-6.71, -5.08]}, "other_runs": "Those of the lone adatom, the clean slab and the other references are in this pair's record of two atoms, and each smaller cluster's in its own.", "notes_on_the_results": {"doubts": ["With 2 Ru, a flat structure that was about 1.0 eV lower on the rough settings didn't keep that form as it was relaxed further. So the flat one that is left lies high, and the energies that would rest on it are left out.", "With 2, 3 and 4 Ru a reacted structure lies lower in r²SCAN+rVV10, so the intact ones that the energies use are only metastable."]}, "run_times": ["relaxations with a learned potential, and not DFT, 5 runs (52 atoms): 1 to 9 s each on one shared H100.", "search for a cluster's structures on the learned potential PET-MAD-S v1.6.0 (52 atoms): 212 s on 8 vCPUs (Intel Xeon).", "search for a cluster's structures on the learned potential PET-OMat-S v1.0.0 (52 atoms): 252 s on 8 vCPUs (Intel Xeon).", "r²SCAN+rVV10 points of a first look at a cluster, in the DFT code, 9 runs (52 atoms): 175 to 706 s each on 8 vCPUs (AMD EPYC, AMD EPYC 9755, Intel Xeon).", "r²SCAN+rVV10 points of a first look at a cluster (first steps chosen on PET-MAD-S v1.6.0, corrected to them), in the DFT code, 7 runs (52 atoms): 215 to 561 s each on 8 vCPUs (AMD EPYC, Intel Xeon).", "r²SCAN+rVV10 points of a first look at a cluster (first steps chosen on PET-OMat-S v1.0.0, corrected to them), in the DFT code, 5 runs (52 atoms): 202 to 1,080 s each on 8 vCPUs (AMD EPYC, Intel Xeon).", "r²SCAN+rVV10 points that relax a cluster (first steps chosen on PET-OMat-S v1.0.0, corrected to them), in the DFT code, 3 runs (52 atoms): 90 to 317 s each on 8 vCPUs (AMD EPYC, Intel Xeon).", "r²SCAN+rVV10 points that relax a cluster (first steps chosen on PET-MAD-S v1.6.0, corrected to them), in the DFT code (52 atoms): 298 s on 8 vCPUs (Intel Xeon).", "r²SCAN+rVV10 points that relax a cluster, with the search for lower states (first steps chosen on PET-OMat-S v1.0.0, corrected to them), in the DFT code, 3 runs (52 atoms): 270 to 633 s each on 16 vCPUs (AMD EPYC, AMD EPYC 9755).", "PBEsol points that relax a cluster, with the search for lower states (first steps chosen on PET-OMat-S v1.0.0, corrected to them), in the DFT code, 2 runs (52 atoms): 167 to 262 s each on 16 vCPUs (AMD EPYC, Intel Xeon 6975P-C).", "rev-vdW-DF2 points that relax a cluster, with the search for lower states (first steps chosen on PET-OMat-S v1.0.0, corrected to them), in the DFT code, 2 runs (52 atoms): 222 to 696 s each on 16 vCPUs (AMD EPYC, Intel Xeon).", "HSE06+D3(BJ) single point of a cluster on its slab, with the search for lower states, in the DFT code, 2 runs (52 atoms): 1,791 to 3,094 s each on 32 vCPUs (Intel Xeon).", "r²SCAN+rVV10 single points of a cluster lifted off its slab, with the search for lower states, in the DFT code, 2 runs (4 atoms): 369 to 754 s each on 8 vCPUs (AMD EPYC 9755)."]}